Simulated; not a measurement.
{"material": "Ia-3 Y₂O₃(110) on Pm-3m Sr₃BiN(110)", "family": "junctions of semiconductors and insulators", "design": {"substrate": "Sr3BiN", "film": "Y2O3", "fit": 1}, "method": "One abrupt interface between two stoichiometric slabs in vacuum, at 0 K, with the film strained to the substrate. Indices are on the axes of each space group's standard setting. Each crystal was relaxed beforehand in r²SCAN+rVV10 in VASP. The learned potential PET-MAD ranked its faces and endings, and with D3 chose the arrangement, and but for magnetic metals and some other magnets set the film's thinning and inner displacements and each slab's far face, which DFT holds as they are. r²SCAN+rVV10 in our DFT code (PAW, 480 eV, dipole correction) relaxed up to 6 Å on each side of the interface, and the same atoms of each slab alone, for up to three pairs of endings. The values are those of the pair with the highest work of separation less the cost of its two cuts, which is the potential's less what the bare slabs gain in DFT. Band edges are those of the unstrained bulk crystals in HSE06, plus any spin–orbit shift, lined up by the atoms' potentials in each slab's middle, and followed to the interface along any field there. The spin–orbit shifts of Sr₃BiN are HSE06's own, on that build. They're how far the whole zone's edges move, against the mean potential, when the coupling is turned on. The spin–orbit shifts of Y₂O₃ are from r²SCAN in VASP.", "check_against_measurements": {"summary": "The valence offsets were compared with published measurements on 103 pairs, whatever face was measured, and the conduction offsets on 40, many of them derived from measured gaps. They were 0.91 and 0.93 eV off (root mean square). Half of the valence offsets were within 0.38 eV, but 19 missed by over 1 eV, and the worst by 3.9 eV. Sorted afterwards, those with a face that is said to be made neutral by a partly filled plane, or with a warning of a field, did no better than predicting no change, and those with a gap of over 6 eV were about 1.2 eV off. The work and the dipole are unchecked. About a fifth of the library was added after this comparison: most of its magnets, ordered alloys and semimetals, every crystal of over 24 atoms, and those with Pr, Nd or a noble gas.", "properties": {"valence offset": {"bar": "missed, with a mean error in a change of 0.92 eV, against a bar of 0.35 and 1.76 for predicting no change", "least_change_taken_as_resolved": "0.95 eV"}, "conduction offset": {"bar": "missed, with a mean error in a change of 0.70 eV, against a bar of 0.35 and 1.42 for predicting no change", "least_change_taken_as_resolved": "0.95 eV"}}}, "warnings": ["Only those faces of Y₂O₃ that have small cells were tried, so it may have one of lower energy.", "Nothing tests how far the two crystals would react in time, or whether this interface could be grown. Other faces, endings or oxygen contents can give very different values."], "caution": "Some of these results are doubtful; see the notes after them.", "substrate": {"formula": "Sr3BiN", "space_group": "Pm-3m", "lattice_lengths_A": [5.209, 5.209, 5.209], "face": "(110)", "cells_in_the_ending": 1, "outer_planes_before_relaxing": "Sr, SrBiN at 1.8 Å (the cut goes through a plane of Sr₂, and leaves it partly filled, with Sr)", "on_the_relaxed_bare_face": "each element's outermost atom lies at a depth of 0.0 Å for Sr, 1.4 Å for N and 1.5 Å for Bi", "hse06_gap_eV": 0.58, "r2scan_rvv10_gap_without_spin_orbit_coupling_eV": 0.55, "spin_orbit_coupling_included": true, "bare_ionisation_energy_eV": 1.77, "bare_electron_affinity_eV": 1.19}, "film": {"formula": "Y2O3", "space_group": "Ia-3", "lattice_lengths_A": [10.585, 10.585, 10.585], "face": "(110)", "cells_in_the_ending": 1, "outer_planes_before_relaxing": "Y₃O₃, YO₃ at 0.4 Å, YO₃ at 1.9 Å, Y₃O₂ at 2.2 Å", "on_the_relaxed_bare_face": "each element's outermost atom lies at a depth of 0.0 Å for O and 0.0 Å for Y", "note": "The lattice lengths are the unstrained crystal's, and the bare levels the strained film's.", "hse06_gap_eV": 5.68, "r2scan_rvv10_gap_without_spin_orbit_coupling_eV": 4.61, "spin_orbit_coupling_included": true, "bare_ionisation_energy_eV": 5.88, "bare_electron_affinity_eV": 0.21}, "fit": "1 cell of Y₂O₃(110) on 2 of Sr₃BiN(110), with [1-1-1] along [1-11], in 76.7 Å² and 160 atoms; the film is strained by −1.6% and −1.6% in the plane and +1.5% along its normal", "values": {"valence_offset_eV": -4.47, "conduction_offset_eV": 0.63, "work_of_separation_J_per_m2": 0.92, "shortest_distance_across_A": 2.39, "interface_dipole_eV": -0.35, "alignment": "straddling (type I), with the lower conduction edge in Sr₃BiN and the higher valence edge in Sr₃BiN"}, "standard_errors": {"work_of_separation_J_per_m2": 0.01, "valence_offset_eV": 0.09, "conduction_offset_eV": 0.09, "shortest_distance_across_A": 0.02}, "definitions": {"valence_offset_eV": "The film's valence edge less the substrate's.", "conduction_offset_eV": "The film's conduction edge less the substrate's.", "work_of_separation_J_per_m2": "The energy to part the interface into two relaxed slabs, with the film still strained.", "shortest_distance_across_A": "The shortest distance between an atom of the substrate and one of the film.", "interface_dipole_eV": "How far joining raises the film's levels against the substrate's, from where a common vacuum level puts them.", "standard_errors": "Rough allowances for tied endings, a field in a slab, charge in r²SCAN's bands or a semimetal's gap on the k-mesh. They aren't statistical, and leave out the method's own error."}, "search": ["the learned potential PET-MAD, with D3's dispersion, relaxed 32 placings of 2 pairs of endings, and has a work of separation of 1.03 J/m² for this one", "Sr₃BiN ends, before relaxing and in one cell of its face, in Sr, SrBiN at 1.8 Å (the cut goes through a plane of Sr₂, and leaves it partly filled, with Sr)", "Y₂O₃ ends, before relaxing and in one cell of its face, in Y₃O₃, YO₃ at 0.4 Å, YO₃ at 1.9 Å, Y₃O₂ at 2.2 Å"], "other_endings": ["in the same DFT with Y₂O₃ ending in YO₃, Y₃O₂ at 0.4 Å, O at 0.6 Å, Y₃O₃ at 2.1 Å, which ranks 0.02 J/m² behind: valence offset −4.65 eV, conduction offset +0.45 eV, dipole −0.35 eV and work of separation 0.90 J/m², with a bare ionisation energy of 6.07 eV for Y₂O₃ and O–Sr nearest across (its joined cell's furthest atom, of Sr, moved 0.72 Å)", "another pair of endings ties with the first, in this ranking or in the potential's alone, so its values could have come first"], "bonding": "shortest distance across 2.39 Å (O–Sr, the film's atom first); contacts within 1.17 times their covalent radii and 0.7 Å of both atoms' shortest: O–Sr 5.2 per nm² at 2.39–2.79 Å, Y–Bi 2.6 per nm² at 3.45–3.51 Å, Y–Sr 1.3 per nm² at 3.61 Å", "structure": {"cell_A": [[5.209, 7.367, 0.0], [-5.209, 7.367, 0.0], [0.0, 0.0, 53.76]], "symbols": "Sr Sr Bi N Sr Sr Sr Bi N Sr Sr Sr Bi N Sr Sr Sr Bi N Sr Sr Sr Bi N Sr Sr Sr Bi N Sr Sr Sr Bi N Sr Sr Sr Bi N Sr Sr Sr Bi N Sr Sr Sr Bi N Sr Sr Sr Bi N Sr Sr Sr Bi N Sr O Y O O Y Y O O Y O Y O O O Y Y O O O Y O Y O O Y Y O O Y O Y O O O Y Y O O O Y O Y O O Y Y O O Y O Y O O O Y Y O O O Y O Y O O Y Y O O Y O Y O O O Y Y O O O Y O Y O O Y Y O O Y O Y O O O Y Y O O O Y", "substrate_atoms": 60, "positions_from_the_learned_potential_A": [[-2.6, 9.46, 6.63], [0.0, 14.51, 7.96], [0.0, 3.57, 8.16], [-2.61, 7.58, 8.02], [2.61, 5.4, 9.69], [-2.6, 9.08, 10.04], [0.0, 3.68, 11.72], [0.0, 0.0, 11.72], [2.6, 3.68, 11.72], [-2.6, 9.21, 13.56], [2.6, 5.53, 13.56], [0.0, 0.0, 15.4], [0.0, 3.68, 15.4], [-2.6, 7.37, 15.4], [2.6, 5.53, 17.24], [-2.6, 9.21, 17.24], [0.0, 3.68, 19.08], [0.0, 0.0, 19.08], [2.6, 3.68, 19.08], [-2.6, 9.21, 20.93], [2.6, 5.53, 20.93], [0.0, 0.1, 22.76], [-0.01, 3.67, 22.69], [-2.61, 7.36, 22.73], [2.77, 5.37, 24.42], [-2.52, 9.08, 24.79], [-0.01, 3.56, 26.14], [-5.12, 7.36, 26.28], [2.53, 3.83, 26.4], [2.79, 5.81, 27.72], [2.6, 9.46, 6.63], [0.0, 7.15, 7.96], [0.0, 10.94, 8.16], [2.6, 7.58, 8.02], [-2.6, 5.4, 9.69], [2.61, 9.08, 10.04], [0.0, 11.05, 11.72], [0.0, 7.37, 11.72], [2.6, 11.05, 11.72], [2.6, 9.21, 13.56], [-2.6, 5.53, 13.56], [0.0, 7.37, 15.4], [0.0, 11.05, 15.4], [2.6, 7.37, 15.4], [-2.6, 5.53, 17.24], [2.6, 9.21, 17.24], [0.0, 11.05, 19.08], [0.0, 7.37, 19.08], [2.6, 11.05, 19.08], [2.6, 9.21, 20.93], [-2.6, 5.53, 20.93], [0.0, 7.33, 22.79], [-0.01, 10.96, 22.68], [2.61, 7.35, 22.71], [-2.84, 5.38, 24.48], [2.56, 9.11, 24.8], [-0.0, 10.57, 26.94], [0.12, 7.24, 26.27], [-2.67, 3.82, 26.41], [-2.34, 5.78, 27.9], [-0.7, 11.41, 47.13], [3.26, 9.16, 46.96], [4.71, 7.53, 47.07], [-1.23, 7.77, 46.93], [3.25, 5.76, 46.77], [-1.94, 5.79, 46.72], [2.38, 11.16, 46.89], [1.75, 4.14, 46.56], [-1.98, 9.77, 46.57], [1.91, 7.62, 46.51], [0.66, 11.5, 45.4], [-0.55, 5.57, 45.14], [-1.0, 2.19, 45.09], [-3.32, 6.07, 45.12], [-4.92, 7.63, 45.0], [0.28, 7.65, 45.07], [-3.34, 9.17, 44.84], [-0.96, 13.06, 44.83], [-0.55, 9.71, 44.85], [0.65, 3.73, 44.73], [1.85, 7.69, 43.42], [-2.02, 5.56, 43.31], [1.7, 11.15, 43.34], [2.19, 4.1, 43.14], [-1.98, 9.48, 43.08], [3.21, 9.47, 43.07], [-0.97, 7.48, 43.02], [4.72, 7.78, 42.85], [3.24, 6.02, 42.84], [-0.66, 3.9, 42.75], [0.6, 7.86, 41.44], [-3.46, 9.25, 41.35], [-3.0, 5.88, 41.33], [-0.65, 9.79, 41.28], [0.96, 11.31, 41.19], [0.93, 3.95, 41.19], [-0.65, 12.84, 41.09], [2.22, 9.38, 41.04], [1.76, 6.02, 41.03], [-4.61, 7.4, 40.93], [-0.65, 4.01, 39.61], [-1.98, 9.25, 39.54], [-0.5, 7.48, 39.52], [4.24, 7.79, 39.36], [-2.0, 5.79, 39.29], [3.21, 5.79, 39.29], [2.17, 3.8, 39.21], [1.7, 11.47, 39.05], [3.19, 9.7, 39.03], [-3.35, 7.57, 38.97], [0.61, 4.18, 37.65], [-0.55, 12.93, 37.55], [-1.01, 9.57, 37.54], [1.86, 6.11, 37.49], [0.25, 7.64, 37.39], [-4.93, 7.63, 37.39], [1.86, 9.17, 37.29], [-1.01, 5.7, 37.24], [-0.54, 2.34, 37.23], [0.6, 11.09, 37.13], [-3.35, 7.7, 35.81], [3.19, 5.57, 35.74], [1.71, 3.79, 35.73], [2.18, 11.47, 35.56], [3.21, 9.48, 35.49], [-2.0, 9.47, 35.49], [4.24, 7.48, 35.42], [-0.5, 7.79, 35.25], [-1.98, 6.02, 35.24], [-0.65, 11.25, 35.17], [-4.61, 7.85, 33.84], [1.74, 9.24, 33.74], [2.17, 5.92, 33.75], [-0.65, 2.42, 33.68], [0.93, 3.95, 33.64], [0.94, 11.32, 33.65], [-0.66, 5.5, 33.45], [-2.99, 9.39, 33.41], [-3.44, 6.03, 33.4], [0.57, 7.42, 33.34], [-0.69, 11.38, 32.06], [3.22, 9.26, 31.94], [4.68, 7.46, 31.92], [-0.94, 7.8, 31.65], [3.18, 5.82, 31.74], [-2.01, 5.79, 31.64], [2.18, 11.18, 31.68], [1.66, 4.14, 31.48], [-2.07, 9.69, 31.43], [1.84, 7.56, 31.25], [0.53, 11.6, 30.28], [-0.54, 5.6, 29.77], [-0.99, 2.22, 30.01], [-3.49, 6.07, 29.99], [0.19, 0.29, 29.77], [0.25, 7.7, 29.8], [-3.44, 9.17, 29.87], [-1.11, 13.04, 29.71], [-0.23, 9.78, 29.44], [0.54, 3.61, 29.74]], "relaxed_positions_A": [[-2.6, 9.46, 6.63], [0.0, 14.51, 7.96], [0.0, 3.57, 8.16], [-2.61, 7.58, 8.02], [2.61, 5.4, 9.69], [-2.6, 9.08, 10.04], [0.0, 3.68, 11.72], [0.0, 0.0, 11.72], [2.6, 3.68, 11.72], [-2.6, 9.21, 13.56], [2.6, 5.53, 13.56], [0.0, 0.0, 15.4], [0.0, 3.68, 15.4], [-2.6, 7.37, 15.4], [2.6, 5.53, 17.24], [-2.6, 9.21, 17.24], [0.0, 3.68, 19.08], [0.0, 0.0, 19.08], [2.6, 3.68, 19.08], [-2.6, 9.21, 20.93], [2.6, 5.53, 20.93], [-0.0, 0.11, 22.74], [-0.01, 3.67, 22.71], [-2.62, 7.37, 22.79], [2.75, 5.38, 24.42], [-2.53, 9.07, 24.76], [-0.03, 3.59, 26.11], [-5.11, 7.4, 26.33], [2.51, 3.87, 26.45], [2.79, 5.87, 27.74], [2.6, 9.46, 6.63], [0.0, 7.15, 7.96], [0.0, 10.94, 8.16], [2.6, 7.58, 8.02], [-2.6, 5.4, 9.69], [2.61, 9.08, 10.04], [0.0, 11.05, 11.72], [0.0, 7.37, 11.72], [2.6, 11.05, 11.72], [2.6, 9.21, 13.56], [-2.6, 5.53, 13.56], [0.0, 7.37, 15.4], [0.0, 11.05, 15.4], [2.6, 7.37, 15.4], [-2.6, 5.53, 17.24], [2.6, 9.21, 17.24], [0.0, 11.05, 19.08], [0.0, 7.37, 19.08], [2.6, 11.05, 19.08], [2.6, 9.21, 20.93], [-2.6, 5.53, 20.93], [-0.0, 7.33, 22.78], [-0.02, 10.96, 22.72], [2.61, 7.36, 22.77], [-2.86, 5.38, 24.49], [2.55, 9.1, 24.78], [-0.06, 10.6, 26.91], [0.12, 7.26, 26.3], [-2.67, 3.85, 26.45], [-2.33, 5.8, 27.9], [-0.68, 11.4, 47.12], [3.27, 9.15, 46.95], [4.72, 7.53, 47.06], [-1.22, 7.77, 46.92], [3.27, 5.76, 46.76], [-1.92, 5.78, 46.71], [2.39, 11.16, 46.88], [1.77, 4.14, 46.55], [-1.97, 9.77, 46.56], [1.93, 7.62, 46.5], [0.68, 11.49, 45.39], [-0.53, 5.57, 45.12], [-0.98, 2.19, 45.08], [-3.3, 6.06, 45.11], [-4.9, 7.62, 44.99], [0.29, 7.65, 45.05], [-3.33, 9.17, 44.83], [-0.95, 13.05, 44.82], [-0.53, 9.71, 44.84], [0.67, 3.72, 44.72], [1.86, 7.69, 43.41], [-2.0, 5.55, 43.29], [1.71, 11.15, 43.33], [2.2, 4.1, 43.13], [-1.97, 9.48, 43.06], [3.22, 9.47, 43.06], [-0.95, 7.48, 43.01], [4.74, 7.78, 42.84], [3.25, 6.02, 42.82], [-0.64, 3.9, 42.73], [0.62, 7.86, 41.43], [-3.44, 9.24, 41.33], [-2.98, 5.88, 41.32], [-0.63, 9.78, 41.27], [0.97, 11.31, 41.17], [0.94, 3.95, 41.17], [-0.63, 12.84, 41.08], [2.24, 9.38, 41.02], [1.77, 6.02, 41.01], [-4.59, 7.4, 40.92], [-0.64, 4.01, 39.6], [-1.97, 9.25, 39.53], [-0.48, 7.47, 39.51], [4.26, 7.78, 39.35], [-1.98, 5.79, 39.28], [3.22, 5.79, 39.28], [2.19, 3.79, 39.2], [1.72, 11.47, 39.04], [3.21, 9.7, 39.02], [-3.33, 7.57, 38.95], [0.62, 4.18, 37.63], [-0.53, 12.93, 37.54], [-0.99, 9.57, 37.53], [1.87, 6.11, 37.47], [0.27, 7.64, 37.38], [-4.91, 7.63, 37.38], [1.87, 9.16, 37.28], [-0.99, 5.7, 37.23], [-0.53, 2.33, 37.22], [0.62, 11.09, 37.12], [-3.33, 7.7, 35.8], [3.2, 5.56, 35.73], [1.72, 3.79, 35.72], [2.19, 11.47, 35.55], [3.22, 9.47, 35.48], [-1.98, 9.47, 35.48], [4.26, 7.48, 35.4], [-0.48, 7.79, 35.24], [-1.96, 6.01, 35.22], [-0.64, 11.25, 35.15], [-4.58, 7.86, 33.82], [1.76, 9.23, 33.75], [2.19, 5.91, 33.75], [-0.63, 2.43, 33.68], [0.96, 3.95, 33.59], [0.96, 11.33, 33.62], [-0.63, 5.49, 33.47], [-2.95, 9.39, 33.42], [-3.42, 6.02, 33.42], [0.59, 7.41, 33.32], [-0.66, 11.4, 32.06], [3.24, 9.25, 31.93], [4.68, 7.46, 31.95], [-0.94, 7.78, 31.67], [3.2, 5.81, 31.72], [-1.98, 5.77, 31.62], [2.19, 11.17, 31.68], [1.69, 4.12, 31.46], [-2.02, 9.69, 31.38], [1.85, 7.57, 31.25], [0.55, 11.6, 30.25], [-0.52, 5.57, 29.82], [-0.94, 2.23, 30.05], [-3.47, 6.08, 30.03], [0.21, 0.29, 29.77], [0.25, 7.68, 29.79], [-3.43, 9.14, 29.89], [-1.09, 13.04, 29.71], [-0.3, 9.75, 29.55], [0.58, 3.6, 29.67]], "largest_force_eV_per_A": 0.022}, "notes_on_the_results": {"warnings": ["Sr₃BiN's bare levels, and so the dipole, are those of its partly filled plane, and may be far from a real surface's. So may the line-up, where the crystals hardly bond.", "The comparison with measurements had no search of the whole zone, and took every spin–orbit shift from r²SCAN, so it doesn't test how the edges of Sr₃BiN are found here."]}, "run_times": ["structure search with the learned potential PET-MAD and D3 (160 atoms): 507 s on 16 vCPUs (AMD EPYC).", "r²SCAN+rVV10 potentials and edges of a bulk crystal in our DFT code, 2 runs (5 to 40 atoms): 5 to 9 s each on 16 vCPUs (AMD EPYC).", "HSE06 band edges of a bulk crystal in our DFT code (5 atoms): 6 s on 16 vCPUs (AMD EPYC).", "HSE06 band edges of a bulk crystal in our DFT code (40 atoms): 12 s on 60 vCPUs (AMD EPYC).", "r²SCAN+rVV10 relaxation of a slab in our DFT code, 2 runs (160 atoms): 1,343 to 1,986 s each on 16 vCPUs (Intel Xeon).", "r²SCAN+rVV10 single point of a slab in our DFT code (160 atoms): 895 s on 60 vCPUs (Intel Xeon).", "r²SCAN+rVV10 relaxation of a slab in our DFT code, 3 runs (60 to 100 atoms): 102 to 116 s each on 16 vCPUs (Intel Xeon).", "r²SCAN+rVV10 single point of a slab in our DFT code, 3 runs (60 to 100 atoms): 102 to 252 s each on 16 vCPUs (Intel Xeon).", "r²SCAN+rVV10 single point of a slab in our DFT code (160 atoms): 270 s on 60 vCPUs (Intel Xeon).", "HSE06 band edges of Sr₃BiN, at listed points and over the zone, in our DFT code (5 atoms): 8 s on 16 vCPUs (AMD EPYC).", "HSE06 band edges of Sr₃BiN over the zone, without and with spin–orbit coupling, each started from r²SCAN, in our DFT code (5 atoms): 65 s on 16 vCPUs (Intel Xeon).", "HSE06 band edges of Y₂O₃, at listed points and over the zone, in our DFT code (40 atoms): 21 s on 16 vCPUs (AMD EPYC)."]}